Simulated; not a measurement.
{"formula": "Cu2PuO2(PO4)2", "space_group": "C2/m", "property": "a calculation that gave no result", "of": {"calculation": "an absorption spectrum", "settings": {"gap": "HSE06", "wavelength": 589, "thickness": 500}}, "method": {"name": "an absorption spectrum, for the crystal as relaxed in r²SCAN", "program": "dft"}, "notes": ["The remaining notes are on the crystal's structure and ground state.", "A partly filled 5f shell has several states in r²SCAN, and a calculation can end in one that is up to 0.1 eV per atom above the lowest, with another gap and another ranking of the magnetic orders.", "With moments on an open 5f shell, the gap in r²SCAN was typically one to two thirds of HSE06's in our tests, both without spin–orbit coupling, which may narrow them.", "r²SCAN can choose the wrong magnetic order, or give one to a crystal that really has none."], "caution": "The crystal's structure or ground state is in some doubt; see the notes after the results.", "structure": {"cell": {"a": 14.092, "b": 5.779, "c": 5.021, "beta": 106.24}, "sites": [["Cu", "4e", 0.25, 0.25, 0], ["Pu", "2c", 0, 0, 0.5], ["P", "4i", 0.3484, 0, 0.5768], ["O", "4i", 0.0862, 0, 0.8307], ["O", "4i", 0.2794, 0, 0.2711], ["O", "4i", 0.2793, 0, 0.773], ["O", "8j", 0.0909, 0.2807, 0.3713]], "relaxed_in": "r²SCAN", "starting_structure": "a guess, made by putting other elements into another crystal's structure, and relaxing or resizing it with learned potentials"}, "ground_state": {"method": "r²SCAN", "program": "dft", "energy_above_hull_meV_per_atom": 0, "magnetic_order": "antiferromagnetic"}, "notes_on_the_results": {"notes": ["The electrons settled in another state when the spectrum was calculated.", "The remaining notes are on the crystal's structure and ground state.", "The ground state's moments on plutonium are the spins alone, without the orbital moments that spin–orbit coupling brings. The real moments on plutonium, and their order, may be quite different, or they may vanish."]}, "run_times": {"this_calculation": ["r²SCAN single point with independent-particle optics (30 atoms, 120 k-points, 110 empty bands, k·p interpolation between the k-points, spin-polarised): 63 min on 16 vCPUs (Intel Xeon)."]}}